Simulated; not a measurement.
{"formula": "KBa3TaO6", "space_group": "R-3c", "property": "effective masses", "method": {"name": "r²SCAN without spin–orbit coupling or phonons, as the bare bands' conductivity masses, averaged over each edge's carriers at 300 K", "program": "The DFT code and BoltzTraP2 26.3.1", "known_error": "We have no test on bands as narrow as its holes', whose masses depend strongly on the functional, and whose real carriers often hop as small polarons, while in our tests the electrons' masses of 12 semiconductors were 8% off HSE06's."}, "notes": ["A carrier's mass is the harmonic mean over directions.", "The distance to the next band is the least at one k-point, among the states within 0.1 eV of the edge.", "Spin–orbit coupling on its heavy atoms can change the masses markedly.", "Coordinates of k are in the reciprocal axes of the conventional cell.", "The remaining notes are on the crystal's structure and ground state.", "In a wide-gap oxide of Ti, V, Nb, Ta, Mo or W, the gap in r²SCAN is typically 0 to 15% below the measured edge of absorption, by our tests."], "structure": {"cell": {"a": 10.204, "c": 12.735}, "sites": [["K", "6a", 0, 0, 0.25], ["Ba", "18e", 0.3535, 0, 0.25], ["Ta", "6b", 0, 0, 0], ["O", "36f", 0.0209, 0.1721, 0.4097]], "relaxed_in": "r²SCAN", "starting_structure": "a guess, made by putting other elements into another crystal's structure, and relaxing or resizing it with learned potentials"}, "values": {"electron_mass_mₑ": 1.3, "electron_masses_by_direction_mₑ": {"in the ab plane": 1.8, "along c": 0.84}, "electron_density_of_states_mass_mₑ": 2.8, "effective_density_of_conduction_states_at_300_K_per_cm3": 1.2e+20, "conduction_bottom_at": "zone-boundary point k = (0, 0.5, 1)", "distance_to_the_next_conduction_band_eV": 0.24, "hole_mass_mₑ": 7.6, "hole_masses_by_direction_mₑ": {"in the ab plane": 7.0, "along c": 9.2}, "hole_density_of_states_mass_mₑ": 19, "effective_density_of_valence_states_at_300_K_per_cm3": 2.1e+21, "valence_top_at": "near k = (0.36, 0.36, 0)", "distance_to_the_next_valence_band_eV": 0.0}, "ground_state": {"method": "r²SCAN", "program": "dft", "energy_above_hull_meV_per_atom": 0, "magnetic_order": "none"}, "notes_on_the_results": {"notes": ["The valence band comes within 0.02 eV of its top at the zone-boundary point k = (0, 0.5, 1) too."]}, "run_times": {"this_property": ["r²SCAN single point with band energies, 5 runs (22 atoms, 32 k-points): from 5 s (bands at 23 k-points) to 27 s (bands at 320 k-points) on 16 vCPUs (AMD EPYC), summing to 92 s.", "r²SCAN single point with band energies, 2 runs (22 atoms, 32 k-points): 15 s (bands at 1 k-point) and 17 s (bands at 7 k-points) on 4 vCPUs (Intel Xeon).", "BoltzTraP2, band interpolation and Boltzmann transport (22 atoms, 15 bands, 389 irreducible k-points): 10 s on 4 vCPUs (AMD EPYC).", "Together these used 27 vCPU-minutes."]}}